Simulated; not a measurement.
{"property": "segregation of a dopant, solute or vacancy to a planar fault", "host": "Cu", "host_structure": "fcc", "fault": "top of the slip by 1/2[1 -1 0] on (1 1 0)", "guest": "Si on a site of Cu", "series": ["Guests on sites of Cu at the top of the slip by 1/2[1 -1 0] on (1 1 0) in fcc Cu"], "definition": "A segregation energy is that of the cell with the guest at a site, less that with it at the reference, 10.8 Å from the fault's middle. A negative one means that the fault binds the guest. The crystal has slipped by 0.50 of the vector, where its energy is highest, so a negative one lowers the barrier to slip.", "method": "r²SCAN, with plane waves and PAW, in a fixed periodic cell of 136 sites, in which the faults lie 22 Å apart and the guest 8.8 Å from its images. The learned potential PET-MAD, which knows no charge, relaxed 15 starts, with the guest or its neighbours pushed off each site. r²SCAN relaxed every atom, from each ideal site, keeping each start's symmetry, with each atomic plane's centre held sideways. The plane waves faded out smoothly about a cutoff of 450 eV, with Gaussian smearing of 0.2 eV, and energies are taken to zero width. It was relaxed on 4×4×1 k-points, and its energy is on 7×7×2. The DFT code's search for lower electronic states ran on each final structure, on the coarser mesh, and included magnetic ones. PBEsol and RPBE repeated the main sites as single points on r²SCAN's structures, at 360 and 360 eV. The structures were scaled by 0.997 for PBEsol and 1.027 for RPBE, which brings the pure host to that functional's own volume. There is no spin–orbit coupling, and no vibration or temperature. Neighbours are listed out to 3.08 Å, or to 1.22 times the nearest one's distance if that is more.", "known_errors": "These segregation energies haven't been checked against measurements. Wider or longer cells, or denser k-meshes, moved the energies of ten substitutional solutes in nonmagnetic elemental metals by 0.005 eV (5%) on average, and at most by 0.02. Larger cells weren't tried in compounds. A search with three times the starts and no symmetry changed one of 13 cases drawn at random, none of them an interstitial, by over 0.01 eV. That was Ni in TiN, by 0.06, which can leave its site in several directions. A metal's expansion is an estimate, corrected by the finer mesh's stress and a guessed stiffness, and can differ by 0.05 Å from its relaxed structure's.", "segregation_energy_on_the_site_nearest_the_fault's_middle_eV": {"r2SCAN": -0.215, "PBEsol": -0.239, "RPBE": -0.243}, "agreement": "The methods agree on the sign. They span 0.028, or 12% of their mean size.", "sites": [{"height_ang": -0.75, "segregation_energy_eV": {"r2SCAN": -0.215, "PBEsol": -0.239, "RPBE": -0.243}, "r2SCAN": {"without_the_guest": {"neighbours_ang": "2 Cu at 2.328, 1 Cu at 2.465, 4 Cu at 2.476, 2 Cu at 2.528, 2 Cu at 2.932", "bader_charge_e": -0.02}, "neighbours_ang": "2 Cu at 2.299, 1 Cu at 2.384, 4 Cu at 2.415, 2 Cu at 2.517, 2 Cu at 3.070", "move_off_the_site_ang": 0.12, "bader_charge_e": 0.21, "segregation_on_the_coarser_mesh_eV": -0.231}}, {"height_ang": -1.9, "segregation_energy_eV": {"r2SCAN": -0.105, "PBEsol": -0.111, "RPBE": -0.09}, "r2SCAN": {"without_the_guest": {"neighbours_ang": "4 Cu at 2.476, 2 Cu at 2.528, 4 Cu at 2.551, 1 Cu at 2.557, 2 Cu at 2.932", "bader_charge_e": 0.01}, "neighbours_ang": "4 Cu at 2.452, 1 Cu at 2.512, 4 Cu at 2.529, 2 Cu at 2.534, 2 Cu at 3.019", "move_off_the_site_ang": 0.04, "bader_charge_e": 0.14, "segregation_on_the_coarser_mesh_eV": -0.129}}, {"height_ang": -3.21, "segregation_energy_eV": {"r2SCAN": -0.049}, "r2SCAN": {"without_the_guest": {"neighbours_ang": "1 Cu at 2.465, 1 Cu at 2.514, 4 Cu at 2.520, 2 Cu at 2.528, 4 Cu at 2.551", "bader_charge_e": 0.0}, "neighbours_ang": "1 Cu at 2.436, 5 Cu at 2.513, 2 Cu at 2.519, 4 Cu at 2.544", "move_off_the_site_ang": 0.01, "bader_charge_e": 0.11, "segregation_on_the_coarser_mesh_eV": -0.072}}, {"height_ang": -9.52, "segregation_energy_eV": {"r2SCAN": -0.011}, "r2SCAN": {"without_the_guest": {"neighbours_ang": "12 Cu at 2.529", "bader_charge_e": 0.0}, "neighbours_ang": "12 Cu at 2.519", "move_off_the_site_ang": 0.0, "bader_charge_e": 0.1, "segregation_on_the_coarser_mesh_eV": -0.02}}, {"height_ang": 10.78, "role": "the reference", "stands_at_eV": 0.0, "r2SCAN": {"without_the_guest": {"neighbours_ang": "12 Cu at 2.529", "bader_charge_e": 0.0}, "neighbours_ang": "12 Cu at 2.519", "move_off_the_site_ang": 0.0, "bader_charge_e": 0.1}}], "relaxation_volume_at_the_reference_from_the_cell's_pressure_r2SCAN_ang3": 0.6, "clean_fault_r2SCAN": {"energy_mJ_per_m2": 772, "expansion_along_the_normal_ang": 0.07, "volume_for_each_site_ang3": 11.47}, "perfect_crystal_r2SCAN": {"space_group": "Fm-3m (225)", "unstrained_cell_to_which_the_indices_refer": {"a_ang": 3.576, "b_ang": 3.576, "c_ang": 3.576, "alpha": 90.0, "beta": 90.0, "gamma": 90.0}, "bulk_modulus_at_fixed_shape_and_sites_GPa": 162}, "structures_r2SCAN": {"about": "The atoms are those nearest the guest, in Å from it, with z along the fault's normal.", "cell_ang": [[5.057, -7.151, 0.0], [5.057, 7.151, 0.0], [0.0, -1.788, 21.56]], "at_a_height_of_-0.75_ang": ["Si 0.000 0.000 0.000", "Cu 0.000 -1.704 1.542", "Cu 0.000 1.705 1.543", "Cu 0.000 -0.004 -2.384", "Cu 1.261 1.783 -1.027", "Cu -1.261 1.783 -1.027", "Cu -1.261 -1.788 -1.026", "Cu 1.261 -1.788 -1.026", "Cu 2.514 -0.002 0.129", "Cu -2.514 -0.002 0.129", "Cu 1.286 0.000 2.788", "Cu -1.286 0.000 2.788", "Cu 2.536 -0.001 -2.352", "Cu -2.536 -0.001 -2.352", "Cu 2.561 1.792 1.617", "Cu -2.561 1.792 1.617", "Cu -2.559 -1.795 1.618", "Cu 2.559 -1.795 1.618", "Cu 0.000 3.587 0.139", "Cu 0.000 -3.592 0.146", "Cu 1.266 1.793 -3.597", "Cu -1.266 1.793 -3.597", "Cu -1.267 -1.798 -3.597", "Cu 1.267 -1.798 -3.597", "Cu 0.000 3.570 -2.343", "Cu 0.000 -3.575 -2.339", "Cu 3.793 1.787 -1.034", "Cu -3.793 1.787 -1.034", "Cu -2.530 -3.577 0.117", "Cu 2.530 -3.577 0.117"], "at_the_reference": ["Si 0.000 0.000 0.000", "Cu 1.260 -1.781 1.260", "Cu 0.000 -0.001 -2.519", "Cu 0.000 0.001 2.519", "Cu 1.260 1.781 -1.260", "Cu -1.260 -1.781 1.260", "Cu -1.260 1.781 -1.260", "Cu 1.260 -1.782 -1.262", "Cu 1.260 1.782 1.262", "Cu 2.520 0.000 0.000", "Cu -1.260 -1.782 -1.262", "Cu -2.520 0.000 0.000", "Cu -1.260 1.782 1.262", "Cu 0.000 3.593 -0.001", "Cu 0.000 -3.593 0.001", "Cu 2.540 0.001 -2.547", "Cu 2.540 -0.001 2.547", "Cu -2.540 0.001 -2.547", "Cu -2.540 -0.001 2.547", "Cu 3.791 -1.787 1.265", "Cu 3.791 1.787 -1.265", "Cu -3.791 -1.787 1.265", "Cu -3.791 1.787 -1.265", "Cu 0.000 -3.573 2.531", "Cu 0.000 3.573 -2.531", "Cu -2.528 -3.576 0.000", "Cu 0.000 3.574 2.529", "Cu 0.000 -3.574 -2.529", "Cu -2.528 3.576 0.000", "Cu 1.264 -1.789 3.795"]}, "run_times": ["r²SCAN relaxation of the perfect crystal, in the DFT code (1 atoms): 12 s on 8 vCPUs (AMD EPYC).", "r²SCAN single points of the perfect crystal, in the DFT code (17 atoms): 338 s on 8 vCPUs (AMD EPYC).", "r²SCAN relaxations and single points along a slip, in the DFT code (17 atoms): 1,095 s on 16 vCPUs (AMD EPYC).", "a search of a guest's sites and forms on the learned potential PET-MAD (136 atoms): 61 s on 16 vCPUs (AMD EPYC).", "r²SCAN runs of the wide cell without a guest, in the DFT code, 2 runs (136 atoms): 204 to 1,100 s each on 16 vCPUs (Intel Xeon, Intel Xeon 6975P-C).", "r²SCAN relaxation and single point of a guest at one site, in the DFT code, 5 runs (136 atoms): 1,903 to 2,835 s each on 16 vCPUs (AMD EPYC 9755, Intel Xeon).", "PBEsol search for the perfect crystal's volume, in the DFT code (1 atoms): 4 s on 8 vCPUs (AMD EPYC).", "PBEsol single points on r²SCAN's structures, in the DFT code, 3 runs (136 atoms): 535 to 2,203 s each on 16 vCPUs (AMD EPYC, Intel Xeon).", "RPBE search for the perfect crystal's volume, in the DFT code (1 atoms): 6 s on 8 vCPUs (AMD EPYC).", "RPBE single points on r²SCAN's structures, in the DFT code, 3 runs (136 atoms): 576 to 1,173 s each on 16 vCPUs (AMD EPYC, Intel Xeon)."]}